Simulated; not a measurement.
{"formula": "KNaCmNbO5", "space_group": "P4/nmm", "property": "magnetic ground state among collinear orders", "method": {"name": "r²SCAN", "program": "dft", "known_error": "On compounds of Ce, Yb and the actinides in our tests, it told rightly whether a magnet has a net moment or is an antiferromagnet in 29 of 41, and gave moments to 30 of 43 that have no magnetic order."}, "notes": ["The moments are spins alone, and a site's is that within a sphere whose radius is about 0.4 of its atom's shortest bond.", "The values with spin–orbit coupling rest on a further run, with no atom moved and the spins started along c. All the others leave it out.", "Nearly all the compounds of Cm from which the hull is built are copies of like elements' compounds, so a missing competing phase is likelier than usual.", "The gap in r²SCAN is typically 20 to 30% too narrow, by our tests.", "With spin–orbit coupling a gap in r²SCAN is usually too narrow, so it needn't be nearer the real one than the gap without."], "caution": "Some of these results are doubtful; see the notes after them.", "structure": {"origin_choice": 2, "cell": {"a": 5.719, "c": 8.229}, "sites": [["K", "2a", 0.75, 0.25, 0], ["Na", "2c", 0.25, 0.25, 0.2421], ["Cm", "2b", 0.75, 0.25, 0.5], ["Nb", "2c", 0.25, 0.25, 0.743], ["O", "2c", 0.25, 0.25, 0.9664], ["O", "8j", 0.0194, 0.0194, 0.6715]], "relaxed_in": "r²SCAN", "starting_structure": "a guess, made by putting other elements into another crystal's structure, with its cell estimated from like compounds, by learned potentials and a fit to DFT's volumes"}, "values": {"magnetic_order": "antiferromagnetic", "kind_of_order_is_decided_in_this_method": true, "net_moment_μB_per_formula_unit": 0.0, "site_moments_μB": {"Cm": [6.52, -6.52]}, "with_spin_orbit": {"sizes_of_spin_moments_μB": {"Cm": 6.34}}, "without_it_on_the_same_k_points": {"sizes_of_spin_moments_μB": {"Cm": 6.52}}, "list_of_orders": [{"order": "the ground state's order (spins opposed in all of the Cm–Cm pairs at 4.04 Å, none at 5.72 Å and none at 8.23 Å)", "energy_meV_per_magnetic_atom": -3.3}, {"order": "spins opposed in all of the Cm–Cm pairs at 4.04 Å, none at 5.72 Å and all at 8.23 Å", "energy_meV_per_magnetic_atom": -3.2}, {"order": "spins opposed in half of the Cm–Cm pairs at 4.04 Å, all at 5.72 Å and all at 8.23 Å", "energy_meV_per_magnetic_atom": -2.4}, {"order": "spins opposed in half of the Cm–Cm pairs at 4.04 Å, all at 5.72 Å and none at 8.23 Å", "energy_meV_per_magnetic_atom": -2.4}, {"order": "parallel spins", "energy_meV_per_magnetic_atom": 0}]}, "ground_state": {"method": "r²SCAN", "program": "dft", "energy_above_hull_meV_per_atom": 0}, "notes_on_the_results": {"notes": ["By their coarse meshes of k-points, the list's energies can be several meV off.", "Spins are opposed in all of the Cm–Cm pairs at 4.04 Å and in none at 5.72 Å. The spins form alternating (100) layers, 2.9 Å apart.", "This is the lowest state found from eight collinear starts. The list's distances and energies, per Cm, are from rougher runs with fewer k-points, on the structure relaxed from parallel spins. With the full k-points, and relaxed only where that promised a gain, this state lies 3.3 meV per Cm below parallel spins. Relaxing this order promised next to no gain, so its structure is the one to which the parallel start relaxed. The list leaves out further states, from −2.1 up."]}}